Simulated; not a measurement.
{"series": "O replaced by 2 X (7.3 per nm², or 10/7 for each (1×1) cell of the unreconstructed face), on bare α-Al₂O₃(0001)", "what_changes": "the halogen X", "about": "These values are gathered from the members' own records, and the series may have further members that aren't given here. A pair of members is compared in the methods that have both. The methods disagree on it if two put it in opposite orders, each by more than any stated margin, and it's otherwise too close to tell if one is within that margin. Signs are counted likewise. A percentage is null where the mean size is within the margin. Agreement between methods doesn't show that they're right.", "quantities": [{"quantity": "the mean energy of O(surface) + 2 HX(g) → 2 X(surface) + H₂O(g), in eV", "methods_and_checks": ["r²SCAN+rVV10, on the lowest structures that a search on learned potentials and DFT's relaxations found. A mean or a change counts from the starting surface. RPBE, rev-vdW-DF2 and HSE06 are single points on the r²SCAN+rVV10 structures and lattice, and of those only rev-vdW-DF2 has dispersion. The cell keeps the untreated lattice, so a modified layer can be strained. Energies have no zero-point, thermal or spin–orbit terms, and none is a barrier. These values haven't been checked against measurements."], "members": [{"member": "F", "note": "Back bonds broken in the cell, besides those of the atoms that were exchanged: 0. Added atoms that lie beneath a neighbour: 3. Atoms other than H, N, O, S and halogens that lie over 1.2 Å from the starting places that they best match: 3 Al (up to 5.6 Å). New bonds among the surface's own atoms: 7 Al–O.", "r²SCAN+rVV10": -2.48, "RPBE": -2.05, "rev-vdW-DF2": -2.24, "HSE06": -2.22}, {"member": "Cl", "note": "Back bonds broken in the cell, besides those of the atoms that were exchanged: 5. Added atoms that lie beneath a neighbour: 6. Atoms other than H, N, O, S and halogens that lie over 1.2 Å from the starting places that they best match: 8 Al (up to 5.4 Å; 3 lifted by over 1.5 Å, and at most 4.9). With so many moved, another matching of the atoms could give far fewer broken and new bonds. New bonds among the surface's own atoms: 7 Al–O.", "r²SCAN+rVV10": -0.52, "RPBE": -0.29, "rev-vdW-DF2": -0.5, "HSE06": -0.36}], "agreement": {"margin": 0.03, "all methods": {"on_each_member's_sign": {"agree": 2, "disagree": 0}, "on_each_pair's_order": {"agree": 1, "disagree": 0}}, "RPBE against r²SCAN+rVV10": {"on_each_member's_sign": {"agree": 2, "disagree": 0}, "on_each_pair's_order": {"agree": 1, "disagree": 0}, "mean_difference": 0.33, "mean_absolute_difference_as_percent_of_the_mean_size": 22.0, "mean_absolute_difference_in_changes_between_members_as_percent_of_their_mean_size": 10.2}, "rev-vdW-DF2 against r²SCAN+rVV10": {"on_each_member's_sign": {"agree": 2, "disagree": 0}, "on_each_pair's_order": {"agree": 1, "disagree": 0}, "mean_difference": 0.13, "mean_absolute_difference_as_percent_of_the_mean_size": 8.7, "mean_absolute_difference_in_changes_between_members_as_percent_of_their_mean_size": 11.2}, "HSE06 against r²SCAN+rVV10": {"on_each_member's_sign": {"agree": 2, "disagree": 0}, "on_each_pair's_order": {"agree": 1, "disagree": 0}, "mean_difference": 0.21, "mean_absolute_difference_as_percent_of_the_mean_size": 14.0, "mean_absolute_difference_in_changes_between_members_as_percent_of_their_mean_size": 5.1}}}, {"quantity": "the rise of the vacuum level over the slab's inside, in eV", "methods_and_checks": ["r²SCAN+rVV10, on the lowest structures that a search on learned potentials and DFT's relaxations found. A mean or a change counts from the starting surface. RPBE, rev-vdW-DF2 and HSE06 are single points on the r²SCAN+rVV10 structures and lattice, and of those only rev-vdW-DF2 has dispersion. The cell keeps the untreated lattice, so a modified layer can be strained. Energies have no zero-point, thermal or spin–orbit terms, and none is a barrier. These values haven't been checked against measurements. A rebuilt layer's shift of levels depends on the structure that its search ended in, which all the methods share. In 76 such layers a second search moved it by a mean 22% (0.24 eV) in r²SCAN+rVV10, and by up to 2 eV, with a change of sign. It moved 78 plain overlayers' shifts by a mean 4%, and seven of those by 0.05 to 0.5 eV."], "members": [{"member": "F", "r²SCAN+rVV10": 2.69, "RPBE": 2.64, "rev-vdW-DF2": 2.56, "HSE06": 2.83}, {"member": "Cl", "r²SCAN+rVV10": 3.62, "RPBE": 3.55, "rev-vdW-DF2": 3.41, "HSE06": 3.71}], "agreement": {"margin": 0.03, "all methods": {"on_each_member's_sign": {"agree": 2, "disagree": 0}, "on_each_pair's_order": {"agree": 1, "disagree": 0}}, "RPBE against r²SCAN+rVV10": {"on_each_member's_sign": {"agree": 2, "disagree": 0}, "on_each_pair's_order": {"agree": 1, "disagree": 0}, "mean_difference": -0.06, "mean_absolute_difference_as_percent_of_the_mean_size": 1.9, "mean_absolute_difference_in_changes_between_members_as_percent_of_their_mean_size": 2.2}, "rev-vdW-DF2 against r²SCAN+rVV10": {"on_each_member's_sign": {"agree": 2, "disagree": 0}, "on_each_pair's_order": {"agree": 1, "disagree": 0}, "mean_difference": -0.17, "mean_absolute_difference_as_percent_of_the_mean_size": 5.4, "mean_absolute_difference_in_changes_between_members_as_percent_of_their_mean_size": 8.6}, "HSE06 against r²SCAN+rVV10": {"on_each_member's_sign": {"agree": 2, "disagree": 0}, "on_each_pair's_order": {"agree": 1, "disagree": 0}, "mean_difference": 0.115, "mean_absolute_difference_as_percent_of_the_mean_size": 3.6, "mean_absolute_difference_in_changes_between_members_as_percent_of_their_mean_size": 5.4}}}, {"quantity": "the energy to take off AlX₃(g), in eV", "methods_and_checks": ["r²SCAN+rVV10. Each value is one local removal from the lowest structure that a search found, with ligands from within 5 Å. What stays behind was only relaxed, so a value is an upper bound, and can jump by several eV between members with the atom that was within reach and how well its hole heals. All the methods share those structures, so their agreement doesn't make such a jump a trend in etching. None has been checked against a measurement. RPBE, rev-vdW-DF2 and HSE06 are single points on the r²SCAN+rVV10 structures and lattice, and of those only rev-vdW-DF2 has dispersion. The cell keeps the untreated lattice, so a modified layer can be strained. Energies have no zero-point, thermal or spin–orbit terms, and none is a barrier."], "members": [{"member": "F", "note": "Bonds cut: 2 Al–O and 3 Al–F. It had 3 of its 3 ligands already.", "r²SCAN+rVV10": 3.06, "RPBE": 1.41, "rev-vdW-DF2": 2.51, "HSE06": 2.27}, {"member": "Cl", "note": "Bonds cut: 2 Al–Cl. It had 3 of its 3 ligands already.", "r²SCAN+rVV10": 1.47, "RPBE": 0.35, "rev-vdW-DF2": 1.33, "HSE06": 0.82}], "agreement": {"margin": 0.03, "all methods": {"on_each_member's_sign": {"agree": 2, "disagree": 0}, "on_each_pair's_order": {"agree": 1, "disagree": 0}}, "RPBE against r²SCAN+rVV10": {"on_each_member's_sign": {"agree": 2, "disagree": 0}, "on_each_pair's_order": {"agree": 1, "disagree": 0}, "mean_difference": -1.39, "mean_absolute_difference_as_percent_of_the_mean_size": 61.1, "mean_absolute_difference_in_changes_between_members_as_percent_of_their_mean_size": 33.3}, "rev-vdW-DF2 against r²SCAN+rVV10": {"on_each_member's_sign": {"agree": 2, "disagree": 0}, "on_each_pair's_order": {"agree": 1, "disagree": 0}, "mean_difference": -0.345, "mean_absolute_difference_as_percent_of_the_mean_size": 15.2, "mean_absolute_difference_in_changes_between_members_as_percent_of_their_mean_size": 25.8}, "HSE06 against r²SCAN+rVV10": {"on_each_member's_sign": {"agree": 2, "disagree": 0}, "on_each_pair's_order": {"agree": 1, "disagree": 0}, "mean_difference": -0.72, "mean_absolute_difference_as_percent_of_the_mean_size": 31.8, "mean_absolute_difference_in_changes_between_members_as_percent_of_their_mean_size": 8.8}}}]}